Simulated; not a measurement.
{"formula": "Gd4Se3S4", "space_group": "C2/m", "property": "magnetic ground state among collinear orders", "method": {"name": "r²SCAN+rVV10", "program": "dft", "known_error": "On compounds whose moments are Gd's in our tests, it told rightly whether a magnet has a net moment or is an antiferromagnet in 74 of 88, and gave a net moment to 14 of the 68 antiferromagnets. Its competing phases and elements may have used any of our builds. Put on one zero, their energies agreed within 0.13 meV per atom in nine of ten, but about one magnetic run in fifty ended in another state."}, "notes": ["The moments are spins alone, and a site's is that within a sphere whose radius is about 0.4 of its atom's shortest bond.", "The gap in r²SCAN+rVV10 is typically 20 to 30% too narrow, by our tests."], "caution": "Some of these results are doubtful; see the notes after them.", "values": {"magnetic_order": "antiferromagnetic", "kind_of_order_is_decided_in_this_method": true, "net_moment_μB_per_formula_unit": 0.0, "site_moments_μB": {"Gd": [6.96, -6.96]}, "list_of_orders": [{"order": "spins opposed in all of the Gd–Gd pairs at 3.99 Å, none at 4.10 Å, all at 4.13 Å, none at 4.16 Å, all at 4.18 Å, all at 5.34 Å, all at 5.38 Å and all at 5.73 Å", "energy_meV_per_magnetic_atom": -4.0}, {"order": "the ground state's order (spins opposed in all of the Gd–Gd pairs at 3.99 Å, none at 4.10 Å, all at 4.13 Å, all at 4.16 Å, none at 4.18 Å, all at 5.34 Å, all at 5.38 Å and all at 5.73 Å)", "energy_meV_per_magnetic_atom": -4.0}, {"order": "spins opposed in none of the Gd–Gd pairs at 3.99 Å, all at 4.10 Å, none at 4.13 Å, all at 4.16 Å, all at 4.18 Å, none at 5.34 Å, none at 5.38 Å and all at 5.73 Å", "energy_meV_per_magnetic_atom": -3.6}, {"order": "spins opposed in none of the Gd–Gd pairs at 3.99 Å, all at 4.10 Å, all at 4.13 Å, all at 4.16 Å, all at 4.18 Å, all at 5.34 Å, none at 5.38 Å and all at 5.73 Å", "energy_meV_per_magnetic_atom": -3.4}, {"order": "parallel spins", "energy_meV_per_magnetic_atom": 0}]}, "structure": {"cell": {"a": 6.725, "b": 13.179, "c": 6.717, "beta": 105.69}, "sites": [["Gd", "8j", 0.2449, 0.3443, 0.7469], ["Se", "2a", 0, 0, 0], ["Se", "4i", 0.3884, 0, 0.6118], ["S", "4g", 0, 0.2917, 0], ["S", "4h", 0, 0.205, 0.5]], "relaxed_in": "r²SCAN+rVV10", "starting_structure": "a guess, made by putting other elements into another crystal's structure, and relaxing or resizing it with learned potentials"}, "ground_state": {"method": "r²SCAN+rVV10", "program": "dft", "energy_above_hull_meV_per_atom": 22}, "notes_on_the_results": {"notes": ["By their coarse meshes of k-points, the list's energies can be several meV off.", "Spins are opposed in all of the Gd–Gd pairs at 3.99 Å and in none at 4.10 Å. The spins form alternating (001) layers, 3.3 Å apart. The pairs that Se or S bridges at over 140° are Gd–S–Gd at 5.34 Å (151°) and 5.38 Å (153°), all opposed; and Gd–Se–Gd at 5.82 Å (180°), all opposed.", "This is the lowest state found from 17 collinear starts. The list's distances and energies, per Gd, are from rougher runs with fewer k-points, on the structure relaxed from parallel spins. With the full k-points, and relaxed only where that promised a gain, this state lies 3.9 meV per Gd below parallel spins. Relaxing this order promised next to no gain, so its structure is the one to which the parallel start relaxed. The list leaves out further states, from −3.3 up."]}}